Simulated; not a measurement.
{"formula": "Fr2NaAsBr6", "space_group": "Fm-3m", "property": "band gap", "method": {"name": "HSE06, without phonons or spin–orbit coupling, but for the values that name the coupling", "program": "dft", "known_error": "In our tests on 150 semiconductors to which it gave 1 to 4 eV, HSE06 missed the measured gap by 0.3 eV on average, and was up to about 1 eV too narrow in ionic ones."}, "notes": ["The change that spin–orbit coupling makes to the gap is from HSE06 made self-consistent with it.", "The remaining notes are on the crystal's structure and ground state.", "Nearly all the compounds of Fr from which the hull is built are copies of like elements' compounds, so a missing competing phase is likelier than usual."], "structure": {"cell": {"a": 11.053}, "sites": [["Fr", "8c", 0.25, 0.25, 0.25], ["Na", "4a", 0, 0, 0], ["As", "4b", 0.5, 0.5, 0.5], ["Br", "24e", 0.2605, 0, 0]], "relaxed_in": "r²SCAN+rVV10", "starting_structure": "a guess, made by putting other elements into another crystal's structure, with its cell estimated from like compounds, by learned potentials and a fit to DFT's volumes"}, "values": {"band_gap_eV": 3.19, "gap_type": "indirect", "valence_top_at": "W", "conduction_bottom_at": "L", "least_direct_gap_eV": 3.43, "least_direct_gap_at": "L", "band_gap_with_spin_orbit_eV": 3.14, "least_direct_gap_with_spin_orbit_eV": 3.36}, "ground_state": {"method": "r²SCAN+rVV10", "program": "dft", "energy_above_hull_meV_per_atom": 20, "band_gap_eV": 2.71, "band_gap_with_spin_orbit_eV": 2.67, "magnetic_order": "none"}, "run_times": {"this_property": ["HSE06 single point with band energies, 2 runs (10 atoms): 13 s (16 k-points, bands at 2 k-points) and 15 s (3×3×3 k-mesh, bands at 3 k-points) on 16 vCPUs (Intel Xeon).", "HSE06+SOC single point with band energies (10 atoms, 16 k-points, bands at 2 k-points): 5.3 min on 32 vCPUs (Intel Xeon).", "Together these used 3.0 vCPU-hours."]}}